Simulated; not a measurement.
{"formula": "Rb2Li3GaS4", "space_group": "Ibam", "property": "orbital make-up of the electronic states", "method": {"name": "r²SCAN, with Löwdin's projections of the states", "program": "our DFT code", "known_error": "In our tests on 61 crystals, our DFT code and VASP agreed within 0.05 eV on a centre and 1 point on a share nine times in ten, but another choice of orbitals often changes a share by 10 to 60% of itself, and typically moves a centre by 0.1 eV, or by 0.3 for an early metal's d and 0.7 for a metal's p."}, "notes": ["Our DFT code projects the states on free atoms' orbitals, made orthogonal by Löwdin's method, and our own script averages over energy, so counts and shares are approximate.", "A shell's centre is the mean energy of the middle 80% of its filled states, over all its element's atoms, and its marks are the means around their 10% and 90% points. Its count includes its share of the bonds, so a formally empty shell has one too.", "Energies are from the valence-band top, and states are counted down to −17 eV. A shell may have gaps between its marks, so its centre is a mean and needn't be a level. Weight in a distant band can pull a mark far out, and the centre too.", "The shares of the highest filled and the lowest empty state are means over any states that are degenerate with them. Those within 0.3 eV can differ, since a flatter band nearby can outweigh that state.", "These states are calculated without spin–orbit coupling, which would split Rb 4p.", "The remaining notes are on the crystal's structure and ground state.", "The gap in r²SCAN is typically 20 to 30% too narrow, by our tests."], "caution": "Some of these results are doubtful; see the notes after them.", "structure": {"cell": {"a": 5.751, "b": 11.444, "c": 13.496}, "sites": [["Rb", "8j", 0.2405, 0.1247, 0], ["Li", "4a", 0, 0, 0.25], ["Li", "8g", 0, 0.2431, 0.25], ["Ga", "4b", 0.5, 0, 0.25], ["S", "16k", 0.2308, 0.3816, 0.1539]], "relaxed_in": "r²SCAN", "starting_structure": "a guess, made by putting other elements into another crystal's structure, and relaxing or resizing it with learned potentials"}, "values": {"filled_shells": {"Rb 4p": {"electrons_per_atom": 6.0, "centre_eV": -10.17, "lower_mark_eV": -10.5, "upper_mark_eV": -10.0}, "Ga 4s": {"electrons_per_atom": 0.9, "centre_eV": -6.89, "lower_mark_eV": -12.2, "upper_mark_eV": -4.8}, "Ga 4p": {"electrons_per_atom": 1.8, "centre_eV": null, "lower_mark_eV": null, "upper_mark_eV": -2.1}, "S 3p": {"electrons_per_atom": 5.1, "centre_eV": -1.29, "lower_mark_eV": -3.2, "upper_mark_eV": -0.3}}, "shares_within_0.3_eV_of_the_valence_band_top_percent": {"S 3p": 98, "the rest": 2}, "shares_within_0.3_eV_of_the_conduction_band_bottom_percent": {"S 3p": 20, "Ga 4s": 19, "the rest": 60}, "shares_of_the_highest_filled_state_percent": {"S 3p": 99, "the rest": 1}, "shares_of_the_lowest_empty_state_percent": {"Ga 4s": 15, "S 3p": 14, "the rest": 71}}, "ground_state": {"method": "r²SCAN", "program": "our DFT code", "energy_above_hull_meV_per_atom": 0, "magnetic_order": "none"}, "notes_on_the_results": {"notes": ["Part of Ga 4p lies far down, among the s bands, which pull its lower mark down to −11.2 eV, and can pull its centre too, which comes out at −5.40 eV, so neither is given as a value.", "The highest energy at which Rb 4p holds most of the states is −9.91 eV, and the next band begins 4.90 eV above that.", "The rest of the states lies in shells that aren't named, such as most elements' outer s, or in no orbital, as between the atoms. At the conduction-band bottom it is so large that the named shells are a poor description. Most metals' empty p shells aren't projected on, so their neighbours' counts and shares take in part of that weight."]}, "run_times": {"this_property": ["Our DFT code, r²SCAN single point with density of states (20 atoms, 5×5×5 k-mesh, 11×11×11 k-mesh for the density of states): 1.8 min on 16 vCPUs (Intel Xeon)."]}}